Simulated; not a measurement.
{"series": "Ti in place of Al at the dislocations of Al", "what_changes": "the dislocation", "about": "These values are gathered from the members' own records, and the series may have further members that aren't given here. A pair of members is compared in the methods that have both. The methods disagree on it if two put it in opposite orders, each by more than any stated margin, and it's otherwise too close to tell if one is within that margin. Signs are counted likewise. A percentage is null where the mean size is within the margin. Agreement between methods doesn't show that they're right.", "quantities": [{"quantity": "the binding energy at the best place found, in eV (positive for attraction)", "methods_and_checks": ["Plane-wave PAW DFT, on periodic arrays of dislocations 1 to 4 nm apart. PBEsol relaxed the structures, or RPBE those of Fe, Co and Ni, and the other methods are single points. This kind of calculation narrowly missed its check against measurements. r²SCAN gave 9 of 13 bindings within a factor of 1.5 (median error 18%), while H in Al, N in Fe, O in Ta and Ag in Al were 36 to 70% too weak. Differences between like cases had 13 of 16 signs right, but a median error of 53%, where 50% was allowed. That covers only the hosts Al, Fe, Ni, Cu, Ag, Ta and W."], "members": [{"member": "1/2⟨110⟩ 60° dislocation", "note": "Its record lists doubts.", "PBEsol": 0.0, "r²SCAN": 0.01, "RPBE": -0.01}, {"member": "1/2⟨110⟩ edge dislocation", "note": "Its record lists doubts.", "PBEsol": -0.01, "r²SCAN": 0.0, "RPBE": -0.02}], "agreement": {"margin": 0.03, "all methods": {"on_each_member's_sign": {"agree": 0, "disagree": 0, "too_close_to_tell": 2}, "on_each_pair's_order": {"agree": 0, "disagree": 0, "too_close_to_tell": 1}}, "r²SCAN against PBEsol": {"on_each_member's_sign": {"agree": 0, "disagree": 0, "too_close_to_tell": 2}, "on_each_pair's_order": {"agree": 0, "disagree": 0, "too_close_to_tell": 1}, "mean_difference": 0.01, "mean_absolute_difference_as_percent_of_the_mean_size": null, "mean_absolute_difference_in_changes_between_members_as_percent_of_their_mean_size": null}, "RPBE against PBEsol": {"on_each_member's_sign": {"agree": 0, "disagree": 0, "too_close_to_tell": 2}, "on_each_pair's_order": {"agree": 0, "disagree": 0, "too_close_to_tell": 1}, "mean_difference": -0.01, "mean_absolute_difference_as_percent_of_the_mean_size": null, "mean_absolute_difference_in_changes_between_members_as_percent_of_their_mean_size": null}}}]}